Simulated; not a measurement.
{"property": "energy of a planar fault in a random alloy", "host": "Cu", "host_structure": "fcc", "alloy": "none", "fault": "midpoint of the slip by 1/6[1 1 -2] on (1 1 1)", "series": ["The midpoint of the slip by 1/6[1 1 -2] on (1 1 1) in fcc Cu(1−x)Al(x)", "The midpoint of the slip by 1/6[1 1 -2] on (1 1 1) in fcc Cu(1−x)Zn(x)"], "definition": "The energy is the excess over the same cell before it slips, for each unit of area. The midpoint lies at or near the top of the slip's barrier. This is a pure end of the alloys' series, in their cell and settings, which are less converged than those of a pure crystal's own record.", "method": "r²SCAN, with plane waves and PAW, in a leaning periodic cell of 72 atoms with no vacuum, and one fault in its 12 Å. Its volume and atoms were relaxed. After each slip the atoms and the cell's height relaxed again, with each atomic plane's centre held sideways. The plane waves faded out smoothly about a cutoff of 450 eV, with Gaussian smearing of 0.2 eV, and energies are taken to zero width. It was relaxed on 3×3×2 k-points, and its energy is on 6×6×4. The DFT code's search for lower electronic states ran on each final structure, on the coarser mesh, and included magnetic ones. PBEsol and RPBE repeated it as single points on r²SCAN's structures, at 360 and 360 eV. The structures were scaled by 0.997 for PBEsol and 1.027 for RPBE, which brings the pure host to that functional's own volume. There is no spin–orbit coupling, and no vibration or temperature.", "known_errors": "The energy of slip hasn't been checked against measurements. Denser k-meshes moved three metallic alloys' energies by about 2 mJ/m² or less, which is up to a third of a small one. Six pure metals in this short cell were within 3 mJ/m² of their own records, which is 16% for Ag. Dilute cells from different seeds can be alike, and then understate the error. ", "fault_energy_mJ_per_m2": {"r2SCAN": 185, "PBEsol": 190, "RPBE": 151}, "agreement": "The methods agree on the sign. They span 39, or 22% of their mean size.", "at_the_fault_r2SCAN": {"on_the_coarser_mesh_mJ_per_m2": 198, "expansion_along_the_normal_ang": 0.06, "bonds_across_a_plane": {"Cu–Cu": {"count": 24.0, "mean_ang": 2.467}}}, "before_the_slip_r2SCAN": {"a_ang": 3.576, "a_over_the_host's": 1.0, "bonds_in_the_cell": {"Cu–Cu": {"count": 432.0, "mean_ang": 2.528}}, "mean_bader_charges_e": {"Cu": 0.0}, "cell_ang": [[7.585, -4.379, 0.0], [0.0, 8.759, 0.0], [0.0, 0.0, 12.387]], "atoms_ang": ["Cu 1.264 0.730 1.032", "Cu 2.528 2.920 1.032", "Cu 3.793 0.730 1.032", "Cu 5.057 2.920 1.032", "Cu 6.321 0.730 1.032", "Cu 0.000 7.299 1.032", "Cu 1.264 5.109 1.032", "Cu 2.528 -1.460 1.032", "Cu 3.793 5.109 1.032", "Cu 5.057 -1.460 1.032", "Cu 6.321 -3.649 1.032", "Cu 0.000 2.920 1.032", "Cu 2.528 1.460 3.097", "Cu 3.793 3.649 3.097", "Cu 5.057 1.460 3.097", "Cu 6.321 3.649 3.097", "Cu 0.000 5.839 3.097", "Cu 1.264 -0.730 3.097", "Cu 2.528 5.839 3.097", "Cu 3.793 -0.730 3.097", "Cu 5.057 -2.920 3.097", "Cu 6.321 -0.730 3.097", "Cu 0.000 1.460 3.097", "Cu 1.264 3.649 3.097", "Cu 0.000 0.000 5.161", "Cu 1.264 2.190 5.161", "Cu 2.528 0.000 5.161", "Cu 3.793 2.190 5.161", "Cu 5.057 0.000 5.161", "Cu 6.321 2.190 5.161", "Cu 0.000 4.379 5.161", "Cu 1.264 6.569 5.161", "Cu 2.528 4.379 5.161", "Cu 3.793 -2.190 5.161", "Cu 5.057 4.379 5.161", "Cu 6.321 -2.190 5.161", "Cu 1.264 0.730 7.225", "Cu 2.528 2.920 7.225", "Cu 3.793 0.730 7.225", "Cu 5.057 2.920 7.225", "Cu 6.321 0.730 7.225", "Cu 0.000 7.299 7.225", "Cu 1.264 5.109 7.225", "Cu 2.528 -1.460 7.225", "Cu 3.793 5.109 7.225", "Cu 5.057 -1.460 7.225", "Cu 6.321 -3.649 7.225", "Cu 0.000 2.920 7.225", "Cu 2.528 1.460 9.290", "Cu 3.793 3.649 9.290", "Cu 5.057 1.460 9.290", "Cu 6.321 3.649 9.290", "Cu 0.000 5.839 9.290", "Cu 1.264 -0.730 9.290", "Cu 2.528 5.839 9.290", "Cu 3.793 -0.730 9.290", "Cu 5.057 -2.920 9.290", "Cu 6.321 -0.730 9.290", "Cu 0.000 1.460 9.290", "Cu 1.264 3.649 9.290", "Cu 0.000 0.000 11.354", "Cu 1.264 2.190 11.354", "Cu 2.528 0.000 11.354", "Cu 3.793 2.190 11.354", "Cu 5.057 0.000 11.354", "Cu 6.321 2.190 11.354", "Cu 0.000 4.379 11.354", "Cu 1.264 6.569 11.354", "Cu 2.528 4.379 11.354", "Cu 3.793 -2.190 11.354", "Cu 5.057 4.379 11.354", "Cu 6.321 -2.190 11.354"]}, "run_times": ["r²SCAN relaxation of the perfect crystal, in the DFT code (1 atoms): 12 s on 8 vCPUs (AMD EPYC).", "r²SCAN relaxation and single point of the perfect alloy, in the DFT code (72 atoms): 296 s on 16 vCPUs (AMD EPYC).", "r²SCAN relaxation and single point of the alloy, slipped on one plane, in the DFT code (72 atoms): 313 s on 16 vCPUs (AMD EPYC).", "PBEsol search for the perfect crystal's volume, in the DFT code (1 atoms): 4 s on 8 vCPUs (AMD EPYC).", "PBEsol single points on r²SCAN's structures, in the DFT code, 2 runs (72 atoms): 105 to 135 s each on 16 vCPUs (AMD EPYC).", "RPBE search for the perfect crystal's volume, in the DFT code (1 atoms): 6 s on 8 vCPUs (AMD EPYC).", "RPBE single points on r²SCAN's structures, in the DFT code, 2 runs (72 atoms): 46 to 74 s each on 16 vCPUs (AMD EPYC)."]}